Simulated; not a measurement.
{"reaction": "V(N(CH3)2)4 + CH3OH → V(N(CH3)2)3(CH3O) + HN(CH3)2", "what": "Protolysis in the gas: the CH3O of CH3OH takes the place of N(CH3)2 on V, and that leaves with its H.", "about": "One reaction of two uncharged molecules in the gas. The first is a precursor for atomic layer or chemical vapour deposition, a fragment of one or the product of its earlier exchanges, and the other a co-reactant, etchant, by-product or radical that it may meet. Such reactions run where doses overlap, and are only analogues of those on a surface. The reaction was listed by rule, so the same pair may react faster in another way, and its molecules may never have been made. Each is taken as a monomer, though some, such as BH3 and many of Al's, dimerise. Formulas show which atoms are joined, and no multiple bonds.", "method": {"program": "PySCF 2.15.1, in Gaussian basis sets with density fitting. Elements beyond Kr have scalar-relativistic core potentials, and lighter ones no relativity.", "search": "The learned potential OrbMol-v2 searched each molecule's shapes, conformers and spins. It sought the path from random guesses with the bonds half made, and by drawing the free molecules together, and followed each saddle down on both sides. Isomers of one complex are taken to interconvert freely.", "structures": "The lowest few forms of each molecule and the lowest path's saddles were relaxed in ωB97X-D3(BJ), in def2-TZVP with def2-SVP on C and H. So were that path's intermediates, and the reactants' complex and the deepest one where the potential binds them by over 34 kJ/mol, in one whole spin. That functional also gave the harmonic vibrations (by finite differences), the dipoles, the Mayer bond orders and the Hirshfeld charges, whose free atoms are spherical, spin-restricted Hartree–Fock ones.", "energies": "Single points on those structures in def2-TZVPD, with no counterpoise correction. ωB97M-V is the main method, and each molecule has the spin that is lowest in it. Open shells are unrestricted, and so is a singlet saddle, pair's complex or molecule with a partly filled d shell, where ωB97X-D3(BJ) finds that lower. Those states were tested for stability only in that functional, from which the others start. The d⁰ molecules of Cr, Ru and Os were tested too, unless a doubt says otherwise, but are taken as open shells only where all four functionals prefer that by 8 kJ/mol or more, since exact exchange favours it. Other singlet molecules are restricted and untested. r²SCAN has no exact exchange, and usually puts barriers too low. Spin–orbit coupling is left out, but for the levels of free O, OH and halogen atoms, which are from separate first-order PBE0 runs in our DFT code.", "thermal_terms": "Ideal gases at 1 bar, of rigid rotors with unscaled harmonic vibrations, each in one conformer. The entropy of modes under about 100 cm⁻¹ is damped by Grimme's formula. All the methods share these terms.", "rates": "Transition-state theory from the free reactants over each saddle, with Eckart's tunnelling. That is in series with their meeting, as hard spheres 5 Å across, and with the products' parting, by detailed balance with such a meeting (or for a single product, with its falling apart at kT/h). They're forward rates, in the limit of high pressure, with any complex in a steady state. An error of 10 kJ/mol changes one eightfold at 300 °C. The shared entropies' error can be tenfold too, and isn't in the spread."}, "known_errors": ["Against measurements on small molecules, ωB97M-V missed three of our five marks. Its reaction enthalpies are off by 7 kJ/mol on average (8%) in 27 cases with no transition metal, which passed, and by 20 (24%) in 14 with one, which missed. Its 16 rates of abstraction are off threefold on average, which passed. Its 12 other rates are off twentyfold, and their changes between like cases by 106%, which missed. The worst are its only two of transition metals: Ti(NMe2)4 with NH3 is ten million times too slow, for no known reason, and Fe(CO)4 with H2, which changes spin, 20,000 times too fast. Its 20 activation energies are off by 7 kJ/mol (42%), which missed. In that order CCSD(T), which lacks that Ti case, is off by 6%, 16%, elevenfold, eightfold and 21%. Four more cases have no calculated rate. Nearly all the rates are of silanes and germanes, and none is of Mo, W, Ru, Rh or Ir, nor of an exchange between centres, a silylation, an addition to an oxo or a transfer of O.", "In 47 random cases with a rate, most of them small, a separate search from other random starts gave one over ten times higher in 1 (2%), by 300,000 times, and over ten times lower in 2.", "DFT refines only the potential's lowest saddle for a stage, unless that fails. "], "molecules": {"V(N(CH3)2)4": {"spin": "doublet", "reacting_bonds": ["V–N 1.85 Å, order 0.95"], "charges_e": ["V +0.43"], "dipole_D": 0.0, "symmetry_number": 4}, "CH3OH": {"spin": "singlet", "reacting_bonds": ["H–O 0.96 Å, order 0.98"], "dipole_D": 1.78, "symmetry_number": 1}, "V(N(CH3)2)3(CH3O)": {"spin": "doublet", "reacting_bonds": ["V–O 1.80 Å, order 0.97"], "charges_e": ["V +0.46"], "dipole_D": 1.27, "symmetry_number": 1}, "HN(CH3)2": {"spin": "singlet", "reacting_bonds": ["H–N 1.01 Å, order 0.98"], "dipole_D": 1.07, "symmetry_number": 1}}, "reaction_enthalpy_at_298_K_kJ_mol": {"ωB97M-V": -39.1, "PW6B95-D3(BJ)": -38.5, "PBE0-D3(BJ)": -36.7, "r²SCAN-D4": -41.5, "range": "4.8 kJ/mol, 12% of their mean size", "signs": "agree"}, "of_which_zero_point_kJ_mol": 2.9, "reaction_entropy_at_298_K_J_mol_K": 29.4, "ωB97M-V_reaction_free_energy_at_1_bar_kJ_mol": {"100 °C": -49.9, "200 °C": -52.4, "300 °C": -54.9, "400 °C": -57.2}, "paths": [{"whole_spin": "doublet", "tries": 224, "path": "The lowest found. A lower one may exist.", "stages": [{"saddle_between": "the reactants' complex and the products' complex, by descents on the potential, whose saddle is like this one", "imaginary_mode_cm-1": "758i", "enthalpy_over_the_free_reactants_at_298_K_kJ_mol": {"ωB97M-V": 10.8, "PW6B95-D3(BJ)": 13.6, "PBE0-D3(BJ)": 11.4, "r²SCAN-D4": 1.5, "range": "12.1 kJ/mol, 130% of their mean size", "signs": "too near zero to tell"}, "of_which_zero_point_kJ_mol": -0.9, "entropy_at_298_K_J_mol_K": -180.3, "parting": ["V–N 2.04 Å, order 0.73", "H–O 1.12 Å, order 0.58"], "forming": ["V–O 2.22 Å, order 0.40", "H–N 1.37 Å, order 0.30"], "charge_on_the_first_reactants_atoms_e": 0.02, "spin_on_them": 0.97, "structure_Å": "V 0.00 0.00 0.00; C 0.65 -1.86 -2.10; H 0.56 -1.49 -3.14; H 0.61 -2.97 -2.14; H 1.65 -1.57 -1.73; N -0.39 -1.32 -1.25; C -1.71 -1.68 -1.74; H -1.95 -1.19 -2.71; H -2.49 -1.41 -1.02; H -1.77 -2.77 -1.91; C 1.98 1.52 -1.43; H 1.85 1.59 -2.53; H 2.63 2.35 -1.12; H 2.51 0.58 -1.22; N 0.70 1.56 -0.74; C 0.00 2.80 -1.05; H -0.29 2.85 -2.12; H -0.91 2.89 -0.44; H 0.66 3.67 -0.85; C -0.66 0.99 2.70; H 0.25 0.65 3.21; H -0.45 1.96 2.22; H -1.43 1.16 3.47; N -1.12 0.03 1.70; C -1.40 -1.27 2.27; H -2.22 -1.22 3.02; H -0.51 -1.70 2.78; H -1.71 -1.97 1.48; C 2.51 0.08 1.47; H 2.30 1.15 1.33; H 3.53 -0.13 1.08; H 2.52 -0.13 2.56; N 1.52 -0.72 0.78; C 1.73 -2.14 1.00; H 0.94 -2.73 0.51; H 2.71 -2.46 0.58; H 1.75 -2.39 2.07; C -3.10 1.22 -1.09; H -3.88 0.43 -1.11; H -2.75 1.37 -2.13; H -3.58 2.16 -0.76; O -2.02 0.89 -0.27; H -2.02 0.55 0.80"}], "lowest_complexes_found": [{"what": "the products' complex", "enthalpy_over_the_free_reactants_at_298_K_kJ_mol": {"ωB97M-V": -59.0, "PW6B95-D3(BJ)": -57.0, "PBE0-D3(BJ)": -48.8, "r²SCAN-D4": -57.3, "range": "10.2 kJ/mol, 18% of their mean size", "signs": "agree"}, "entropy_at_298_K_J_mol_K": -158.9, "parting": ["V–N 2.53 Å, order 0.21", "H–O 2.23 Å, order 0.00"], "forming": ["V–O 1.83 Å, order 0.88", "H–N 1.01 Å, order 0.94"], "charge_on_the_first_reactants_atoms_e": 0.09, "spin_on_them": 0.98}, {"what": "the reactants' complex", "enthalpy_over_the_free_reactants_at_298_K_kJ_mol": {"ωB97M-V": -24.6, "PW6B95-D3(BJ)": -20.8, "PBE0-D3(BJ)": -26.0, "r²SCAN-D4": -26.9, "range": "6.1 kJ/mol, 25% of their mean size", "signs": "agree"}, "entropy_at_298_K_J_mol_K": -136.7, "parting": ["V–N 1.89 Å, order 0.82", "H–O 0.98 Å, order 0.91"], "forming": ["V–O 3.90 Å, order 0.02", "H–N 1.90 Å, order 0.06"], "charge_on_the_first_reactants_atoms_e": 0.08, "spin_on_them": 1.0}]}], "rates": {"°C": [100, 200, 300, 400], "log10_rate_constant_cm3_per_molecule_and_s": {"ωB97M-V": [-17.2, -16.7, -16.4, -16.1], "PW6B95-D3(BJ)": [-17.6, -17.0, -16.6, -16.3], "PBE0-D3(BJ)": [-17.3, -16.8, -16.4, -16.2], "r²SCAN-D4": [-15.9, -15.7, -15.5, -15.4], "range": [1.7, 1.3, 1.1, 0.9]}, "ωB97M-V_log10_chance_per_collision": [-7.8, -7.4, -7.1, -6.9], "ωB97M-V_limited_at_300_°C_by": "a saddle", "ωB97M-V_tunnelling_factor_at_the_highest_saddle": [1.5, 1.3, 1.2, 1.1]}, "run_times": ["search over shapes, conformers and spins, with the learned potential OrbMol-v2, 2 runs (33 to 37 atoms): 157 to 221 s each on 16 vCPUs (AMD EPYC).", "ωB97X-D3(BJ) relaxations and vibrations, and single points in four functionals, in PySCF, 2 runs (33 to 37 atoms): 9,527 to 11,651 s each on 16 vCPUs (AMD EPYC).", "search over shapes, conformers and spins, with the learned potential OrbMol-v2, 2 runs (6 to 10 atoms): 12 to 25 s each on 4 vCPUs (AMD EPYC).", "ωB97X-D3(BJ) relaxations and vibrations, and single points in four functionals, in PySCF, 2 runs (6 to 10 atoms): 31 to 95 s each on 4 vCPUs (AMD EPYC).", "search for a reaction's path, with the learned potential OrbMol-v2 (43 atoms): 3,884 s on 16 vCPUs (AMD EPYC).", "ωB97X-D3(BJ) saddle search and vibrations, and single points in four functionals, in PySCF (43 atoms): 13,716 s on 32 vCPUs (AMD EPYC).", "ωB97X-D3(BJ) relaxation of a complex, its vibrations, and single points in four functionals, in PySCF, 2 runs (43 atoms): 11,543 to 11,610 s each on 32 vCPUs (AMD EPYC).", "search for a reaction's path, with the learned potential OrbMol-v2 (43 atoms): 2,773 s on 32 vCPUs (AMD EPYC)."]}